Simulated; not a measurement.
{"formula": "LaAgGa2Al4", "space_group": "P4/mmm", "property": "plasma frequency and Fermi velocity", "method": {"name": "r²SCAN", "program": "The DFT code and BoltzTraP2 26.3.1", "known_error": "In our tests on 28 metals, its plasma frequencies missed the measured ones by 13% in the median and were mostly too high, most of all in the magnets Fe and FeSn, at 1.7 and 2.6 times the measured."}, "notes": ["BoltzTraP2 interpolated the bands from 5577 irreducible k-points. The sums over the Fermi surface are at 300 K, without spin–orbit coupling. The plasma frequency is Drude's, unscreened. All electrons are taken to have one mean free path λ, which isn't calculated. Correlations that make electrons heavier are left out."], "structure": {"cell": {"a": 4.412, "c": 8.058}, "sites": [["La", "1a", 0, 0, 0], ["Ag", "1b", 0, 0, 0.5], ["Ga", "2h", 0.5, 0.5, 0.1513], ["Al", "4i", 0, 0.5, 0.3248]], "relaxed_in": "r²SCAN", "starting_structure": "a guess, made by putting other elements into another crystal's structure, and relaxing or resizing it with learned potentials"}, "values": {"plasma_frequency_eV": 3.76, "rms_fermi_velocity_1e5_m_per_s": 6.46, "resistivity_times_mean_free_path_1e-16_ohm_m2": 24.9, "lowest_plasma_frequency_eV": 3.15, "highest_plasma_frequency_eV": 4.04, "resistivity_times_mean_free_path_along_best_axis_1e-16_ohm_m2": 22.3, "resistivity_times_mean_free_path_along_worst_axis_1e-16_ohm_m2": 32.8}, "ground_state": {"method": "r²SCAN", "program": "dft", "energy_above_hull_meV_per_atom": 0, "magnetic_order": "none"}, "notes_on_the_results": {"notes": ["The plasma frequency is 4.04 eV in the ab plane and 3.15 along c, with a root mean square of 3.76. On their own k-mesh, these sums have 0.26 states per eV and atom at the Fermi level.", "The resistivity times λ is 22.3 × 10⁻¹⁶ Ω m² in the ab plane and 32.8 along c, with a harmonic mean of 24.9."]}, "run_times": {"this_property": ["r²SCAN single point with band energies, 2 runs (8 atoms, 294 k-points): 13 s (bands at 60 k-points) and 16 s (bands at 135 k-points) on 4 vCPUs (AMD EPYC).", "r²SCAN single point with band energies, 11 runs (8 atoms, 294 k-points): from 9 s (bands at 324 k-points) to 28 s (bands at 2,040 k-points) on 16 vCPUs, summing to 3.1 min.", "BoltzTraP2, band interpolation and Boltzmann transport, 5 runs (8 atoms, 5 bands): from 4 s (60 irreducible k-points) to 35 s (2,040 irreducible k-points) on 4 vCPUs (AMD EPYC), summing to 62 s.", "BoltzTraP2, band interpolation and Boltzmann transport (8 atoms, 5 bands, 5,577 irreducible k-points): 2.5 min on 32 vCPUs (Intel Xeon).", "Together these used 2.2 vCPU-hours."]}}